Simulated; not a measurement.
{"property": "nucleation of a metal on a surface: a small cluster, flat against heaped", "metal": "Rh", "atoms": 3, "substrate": "bare wurtzite ZnO(10-10)", "series": ["Rh clusters on bare wurtzite ZnO(10-10), by the number of atoms", "Clusters of 3 atoms on bare wurtzite ZnO(10-10), by the metal", "Clusters of 3 Rh atoms, by the substrate"], "slab": "The slab was cut from the bulk crystal, with 4 bilayers, of which the lowest 2 are held. Its back is bare and relaxed. Its cell has 128 atoms.", "method": "Plane-wave PAW DFT, with a dipole correction, a 2×2 k-mesh shifted off Γ and 0.03 eV of Gaussian smearing, from which the energies are extrapolated to none. r²SCAN+rVV10 (cutoff 570 eV) chose the structures. PBEsol (510 eV) and rev-vdW-DF2 (510 eV) relaxed those again wherever they give a value, with no wider search. All are on r²SCAN+rVV10's lattice. In the DFT code each final energy had a search for lower electronic states with collinear spins, which doesn't try every magnetic order. There is no spin–orbit, zero-point or thermal term, and no vibrations were calculated. The free atom is in each method's lowest state, which needn't be the real atom's.", "search": "The learned potentials PET-MAD-S v1.6.0 and PET-OMat-S v1.0.0 (with D3) and a third one relaxed 390 random, grown and altered starts, and any that split or came within 4.3 Å of its periodic image was dropped. r²SCAN+rVV10 at 450 eV on a 1×1 k-mesh shifted off Γ began to relax 16 of their low structures, and went on with 4, of which 3 had the full settings. A potential also chose some of the relaxations' steps, but every structure here ends on DFT's own forces (at most 0.06 eV/Å, or 0.08 in the other relaxed methods).", "definitions": "A cluster is heaped if an atom sits on top of others, or stands over 1.2 Å above one and clearly further from the slab, so an upright one counts. Any other is called flat, and can be tilted, puckered or even three-dimensional. Either may be a saddle. One under which a bond of the slab has parted counts apart, as reacted. Reactions, alloying and defects weren't searched for. But for their difference, the energies are of the lower of flat and heaped, and a positive binding is a gain.", "known_errors": "This method missed our own marks against measurements. In r²SCAN+rVV10, dimers' binding on metals had a median error of 47% (0.09 eV; always guessing the measured median gives 34%), too strong in 6 of 14, with the right sign in 10 of 11 changes over 0.1 eV. Lone atoms' binding, nearly all on metals, had a median error of 26% (0.53 eV; always guessing the measured median gives 15%), too strong in 21 of 26, with the right sign in 48 of 62 changes over 0.1 eV. Whether the flat cluster of six is the lower gave the observed wetting in 50 of 59 pairs, and wrongly said 'wets' in 9 and 'does not wet' in 0, while guessing that metals alone are wetted gets 50. No nitride, silica or passivated face was among these. A search of twice the effort from another seed, on 25 random pairs of this sort, ended over 0.1 eV lower for 8 of 129 structures and as much higher for 1 (by at most 1.2 eV, or 11% of that one's binding against free atoms). It found 6 forms that the first hadn't, and missed 3. With a denser mesh (and a metal one layer thicker) or a wider sheet, the binding per atom of 12 clusters of four against free atoms moved by at most 0.09 eV (2%). Heaped less flat moved by at most 0.11 eV (10% of its mean size), but for one case whose new search missed the lowest heap, by 2.0 eV.", "doubts": ["Some of these results are doubtful; see the notes after them."], "energies_eV": {"heaped less flat, for the whole cluster (positive if flat is lower)": {"r²SCAN+rVV10": 1.09, "PBEsol": 0.95, "rev-vdW-DF2": 0.88}, "binding per atom, against lone adatoms": {"r²SCAN+rVV10": 1.17, "PBEsol": 1.35, "rev-vdW-DF2": 1.22}, "binding of the last atom, against a lone adatom": {"r²SCAN+rVV10": 1.87, "PBEsol": 2.26, "rev-vdW-DF2": 1.97}, "energy per atom over the bulk metal": {"r²SCAN+rVV10": 2.28, "PBEsol": 2.57, "rev-vdW-DF2": 2.35}, "binding per atom, against free atoms": {"r²SCAN+rVV10": 3.51, "PBEsol": 4.1, "rev-vdW-DF2": 3.76}}, "agreement_on_the_sign": {"heaped less flat, for the whole cluster (positive if flat is lower)": "all 3 methods agree", "binding per atom, against lone adatoms": "all 3 methods agree"}, "structures_in_r²SCAN+rVV10": {"surface_cell_ang": [[12.9, 0.0], [0.0, 10.39]], "flat": {"shape": "planar", "raised_atoms": 0, "distances_between_neighbours_ang": [2.41, 2.41, 2.54], "each_atom's_nearest_in_the_slab_ang": ["Zn 2.68, Zn 2.68", "O 2.08", "O 2.08"], "heights_over_the_clean_slab's_highest_atom_but_H_ang": [2.31, 1.62, 1.62], "largest_move_of_a_slab_atom_but_H_ang": 0.47, "bader_charge_e": 0.3, "atoms'_Hirshfeld_moments_muB": [1.5, 1.7, 1.7], "moment_of_the_cell_muB": 5.0, "highest_filled_and_lowest_empty_level_on_the_mesh_from_the_vacuum_eV": [-4.88, -4.1], "binding_within_the_cluster_lifted_off_and_frozen_eV": 5.63, "binding_of_that_frozen_cluster_to_the_slab_eV": 4.9, "distance_to_its_periodic_image_ang": 8.6, "atoms_from_its_middle_ang": ["Rh 0.00 1.29 0.46", "Rh -1.27 -0.65 -0.23", "Rh 1.27 -0.65 -0.23"], "nearest_slab_atoms_ang": ["O 1.61 -1.93 -1.83", "O -1.61 -1.93 -1.83", "Zn 1.51 1.41 -1.76", "Zn -1.51 1.41 -1.76", "Zn 0.00 -1.16 -2.78", "Zn -3.26 -1.19 -2.71", "Zn 3.26 -1.19 -2.71", "O 0.00 0.75 -2.94"]}, "heaped": {"shape": "planar", "raised_atoms": 1, "distances_between_neighbours_ang": [2.34, 2.34, 2.49], "each_atom's_nearest_in_the_slab_ang": ["O 2.07", "O 2.07", "Zn 3.75"], "heights_over_the_clean_slab's_highest_atom_but_H_ang": [1.88, 1.88, 3.37], "largest_move_of_a_slab_atom_but_H_ang": 0.4, "bader_charge_e": 0.19, "atoms'_Hirshfeld_moments_muB": [0.7, 0.7, 1.6], "moment_of_the_cell_muB": 3.0, "highest_filled_and_lowest_empty_level_on_the_mesh_from_the_vacuum_eV": [-4.74, -4.11], "binding_within_the_cluster_lifted_off_and_frozen_eV": 5.68, "binding_of_that_frozen_cluster_to_the_slab_eV": 3.77, "distance_to_its_periodic_image_ang": 9.3, "atoms_from_its_middle_ang": ["Rh -1.24 0.43 -0.50", "Rh 1.25 0.43 -0.50", "Rh 0.00 -0.86 1.00"], "nearest_slab_atoms_ang": ["O -1.63 1.05 -2.43", "O 1.65 1.05 -2.43", "Zn -1.55 -1.02 -2.41", "Zn 1.58 -1.02 -2.41", "Zn 0.01 1.59 -3.28"]}}, "lone_adatom": {"binding_against_the_free_atom_eV": {"r²SCAN+rVV10": 2.34, "PBEsol": 2.75, "rev-vdW-DF2": 2.55}, "in_r²SCAN+rVV10": {"each_atom's_nearest_in_the_slab_ang": ["O 2.22, O 2.22"], "heights_over_the_clean_slab's_highest_atom_but_H_ang": [1.48], "largest_move_of_a_slab_atom_but_H_ang": 0.3, "bader_charge_e": 0.18, "atoms'_Hirshfeld_moments_muB": [1.2], "moment_of_the_cell_muB": 1.0, "highest_filled_and_lowest_empty_level_on_the_mesh_from_the_vacuum_eV": [-4.76, -4.04]}}, "free_atom's_unpaired_electrons": {"r²SCAN+rVV10": 3.0, "PBEsol": 3.0, "rev-vdW-DF2": 3.0, "HSE06+D3(BJ)": 3.0}, "bulk_metal_cohesive_energy_eV": {"r²SCAN+rVV10": 5.79, "PBEsol": 6.67, "rev-vdW-DF2": 6.11}, "clean_slab_in_r²SCAN+rVV10": {"band_edges_from_the_vacuum_on_a_2x2_mesh_through_Gamma_eV": [-5.91, -4.65]}, "other_runs": "Those of the lone adatom, the clean slab and the other references are in this pair's record of two atoms, and each smaller cluster's in its own.", "notes_on_the_results": {"doubts": ["The lone adatom is only metastable. A separate search found one that stretches or opens a bond of the surface, and is more strongly bound by 0.10 eV in r²SCAN+rVV10 (4% of its binding).", "With 2 Rh a reacted structure lies lower in r²SCAN+rVV10, so the intact ones that the energies use are only metastable."]}, "run_times": ["relaxations with a learned potential, and not DFT, 4 runs (131 atoms): 1 to 17 s each on one shared H100.", "search for a cluster's structures on the learned potential PET-MAD-S v1.6.0 (131 atoms): 694 s on 8 vCPUs (AMD EPYC).", "search for a cluster's structures on the learned potential PET-OMat-S v1.0.0 (131 atoms): 825 s on 8 vCPUs (AMD EPYC).", "r²SCAN+rVV10 points of a first look at a cluster, in the DFT code, 9 runs (131 atoms): 206 to 765 s each on 8 vCPUs (AMD EPYC, Intel Xeon).", "r²SCAN+rVV10 points of a first look at a cluster (first steps chosen on PET-MAD-S v1.6.0, corrected to them), in the DFT code, 4 runs (131 atoms): 261 to 515 s each on 8 vCPUs (AMD EPYC, Intel Xeon).", "r²SCAN+rVV10 points of a first look at a cluster (first steps chosen on PET-OMat-S v1.0.0, corrected to them), in the DFT code, 3 runs (131 atoms): 221 to 373 s each on 8 vCPUs (AMD EPYC).", "r²SCAN+rVV10 points that relax a cluster (first steps chosen on PET-MAD-S v1.6.0, corrected to them), in the DFT code (131 atoms): 109 s on 8 vCPUs (AMD EPYC).", "r²SCAN+rVV10 points that relax a cluster, in the DFT code, 2 runs (131 atoms): 86 to 238 s each on 8 vCPUs (AMD EPYC, Intel Xeon).", "r²SCAN+rVV10 points that relax a cluster (first steps chosen on PET-OMat-S v1.0.0, corrected to them), in the DFT code (131 atoms): 995 s on 8 vCPUs (AMD EPYC).", "r²SCAN+rVV10 points that relax a cluster, with the search for lower states (first steps chosen on PET-MAD-S v1.6.0, corrected to them), in the DFT code (131 atoms): 1,506 s on 16 vCPUs (AMD EPYC).", "r²SCAN+rVV10 points that relax a cluster, with the search for lower states, in the DFT code, 3 runs (131 atoms): 1,916 to 4,132 s each on 16 vCPUs (AMD EPYC, Intel Xeon).", "PBEsol points that relax a cluster, with the search for lower states (first steps chosen on PET-MAD-S v1.6.0, corrected to them), in the DFT code (131 atoms): 3,166 s on 16 vCPUs (Intel Xeon).", "rev-vdW-DF2 points that relax a cluster, with the search for lower states (first steps chosen on PET-MAD-S v1.6.0, corrected to them), in the DFT code (131 atoms): 1,813 s on 16 vCPUs (AMD EPYC 9755).", "r²SCAN+rVV10 single points of a cluster lifted off its slab, with the search for lower states, in the DFT code, 2 runs (3 atoms): 239 to 279 s each on 8 vCPUs (AMD EPYC).", "PBEsol points that relax a cluster, with the search for lower states, in the DFT code (131 atoms): 771 s on 16 vCPUs (AMD EPYC).", "rev-vdW-DF2 points that relax a cluster, with the search for lower states, in the DFT code (131 atoms): 846 s on 16 vCPUs (Intel Xeon)."]}